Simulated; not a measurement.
{"formula": "SrW6S8", "space_group": "R-3", "property": "Bader charges", "method": {"name": "r²SCAN, with Bader's analysis of the density", "program": "our DFT code", "known_error": "In our tests on over 100 crystals, our DFT code's and VASP's mean charges of an element differed by 0.01 e in the median, and by about 0.3 e at most, in perchlorates, where our DFT code's match a calculation with all the electrons."}, "notes": ["Sites are numbered by element in the order of the structure's list, and are given only where an element's atoms differ by 0.05 e or more.", "A Bader charge is not an oxidation state: in a salt it's usually smaller, and in an alloy it also counts how the atoms share the space.", "Our own script averages the atoms' charges, and gives any maximum of the density on a bond between two like atoms of a non-metal or metalloid to those atoms.", "Electrons between the atoms, as in an electride, count as an atom's unless the density has a maximum there.", "The values leave out spin–orbit coupling."], "structure": {"cell": {"a": 9.292, "c": 11.592}, "sites": [["Sr", "3a", 0, 0, 0], ["W", "18f", 0.0139, 0.1715, 0.4044], ["S", "6c", 0, 0, 0.2447], ["S", "18f", 0.0085, 0.376, 0.2508]], "relaxed_in": "r²SCAN", "starting_structure": "a guess, made by putting other elements into another crystal's structure, and relaxing or resizing it with learned potentials"}, "values": {"mean_charges_e": {"Sr": 1.58, "W": 1.08, "S": -1.01}, "charges_of_unlike_sites_e": {"S1": -0.95, "S2": -1.03}, "mean_basin_volumes_Å3": {"Sr": 18.6, "W": 13.8, "S": 23.4}}, "ground_state": {"method": "r²SCAN", "program": "our DFT code", "energy_above_hull_meV_per_atom": 131, "magnetic_order": "none"}, "notes_on_the_results": {"notes": ["The remaining notes are on the crystal's structure and ground state.", "The ground state's Fermi level lies about 0.3 eV below a gap of about 1.6 eV, with 2 holes between them for every 15 atoms.", "Spin–orbit coupling takes the ground state's density of states at the Fermi level from 0.60 to 0.45 per eV per atom."]}, "run_times": {"this_property": ["Our DFT code, r²SCAN single point with Bader charges (15 atoms, 324 k-points): 8 s on 16 vCPUs (AMD EPYC)."]}}